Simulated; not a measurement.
{"material": "I222 Ag₂BaSnSe₄(010) on I-42m Ag₂BaGeS₄(100)", "family": "junctions of semiconductors and insulators", "design": {"substrate": "Ag2BaGeS4", "film": "Ag2BaSnSe4", "fit": 1}, "method": "One abrupt interface between two stoichiometric slabs in vacuum, at 0 K, with the film strained to the substrate. Indices are on the axes of each space group's standard setting. Each crystal was relaxed beforehand in r²SCAN+rVV10 in VASP. The learned potential PET-MAD ranked its faces and endings, and with D3 chose the arrangement, and but for magnetic metals and some other magnets set the film's thinning and inner displacements and each slab's far face, which DFT holds as they are. r²SCAN+rVV10 in our DFT code (PAW, 480 eV, dipole correction) relaxed up to 6 Å on each side of the interface, and the same atoms of each slab alone, for up to three pairs of endings. The values are those of the pair with the highest work of separation less the cost of its two cuts, which is the potential's less what the bare slabs gain in DFT. Band edges are those of the unstrained bulk crystals in HSE06, plus any spin–orbit shift from r²SCAN in VASP, lined up by the atoms' potentials in each slab's middle, and followed to the interface along any field there.", "check_against_measurements": {"summary": "The valence offsets were compared with published measurements on 103 pairs, whatever face was measured, and the conduction offsets on 40, many of them derived from measured gaps. They were 0.91 and 0.93 eV off (root mean square). Half of the valence offsets were within 0.38 eV, but 19 missed by over 1 eV, and the worst by 3.9 eV. Sorted afterwards, those with a face that is said to be made neutral by a partly filled plane, or with a warning of a field, did no better than predicting no change, and those with a gap of over 6 eV were about 1.2 eV off. The work and the dipole are unchecked. About a fifth of the library was added after this comparison: most of its magnets, ordered alloys and semimetals, every crystal of over 24 atoms, and those with Pr, Nd or a noble gas.", "properties": {"valence offset": {"bar": "missed, with a mean error in a change of 0.92 eV, against a bar of 0.35 and 1.76 for predicting no change", "least_change_taken_as_resolved": "0.95 eV"}, "conduction offset": {"bar": "missed, with a mean error in a change of 0.70 eV, against a bar of 0.35 and 1.42 for predicting no change", "least_change_taken_as_resolved": "0.95 eV"}}}, "known_limit": "Our DFT code often warns that a k-mesh, which is shifted off Γ, lacks the crystal's symmetry. For 107 bulk crystals with that warning, the HSE06 gaps were within 0.1 eV of VASP's. Its effect on the slabs is untested.", "warnings": ["Nothing tests how far the two crystals would react in time, or whether this interface could be grown. Other faces, endings or oxygen contents can give very different values."], "substrate": {"formula": "Ag2BaGeS4", "space_group": "I-42m", "lattice_lengths_A": [6.813, 6.813, 8.001], "face": "(100)", "cells_in_the_ending": 1, "outer_planes_before_relaxing": "S₂, Ag₂BaGe at 1.3 Å, S₂ at 2.6 Å", "on_the_relaxed_bare_face": "each element's outermost atom lies at a depth of 0.0 Å for S, 1.2 Å for Ge, 1.4 Å for Ag and 1.4 Å for Ba", "hse06_gap_eV": 1.63, "r2scan_rvv10_gap_without_spin_orbit_coupling_eV": 0.98, "spin_orbit_coupling_included": true, "bare_ionisation_energy_eV": 5.48, "bare_electron_affinity_eV": 3.85}, "film": {"formula": "Ag2BaSnSe4", "space_group": "I222", "lattice_lengths_A": [7.139, 7.479, 8.349], "face": "(010)", "cells_in_the_ending": 1, "outer_planes_before_relaxing": "Se₂, Ag₂BaSn at 1.5 Å, Se₂ at 3.0 Å", "on_the_relaxed_bare_face": "each element's outermost atom lies at a depth of 0.0 Å for Se, 1.4 Å for Sn, 1.6 Å for Ag and 1.8 Å for Ba", "note": "The lattice lengths are the unstrained crystal's, and the bare levels the strained film's.", "hse06_gap_eV": 0.87, "r2scan_rvv10_gap_without_spin_orbit_coupling_eV": 0.39, "spin_orbit_coupling_included": true, "bare_ionisation_energy_eV": 5.14, "bare_electron_affinity_eV": 4.27}, "fit": "1 cell of Ag₂BaSnSe₄(010) on 1 of Ag₂BaGeS₄(100), with [100] along [010], in 54.5 Å² and 104 atoms; the film is strained by −4.2% and −4.6% in the plane and +5.8% along its normal", "values": {"valence_offset_eV": 0.59, "conduction_offset_eV": -0.16, "work_of_separation_J_per_m2": 0.82, "shortest_distance_across_A": 2.84, "interface_dipole_eV": 0.25, "alignment": "straddling (type I), with the lower conduction edge in Ag₂BaSnSe₄ and the higher valence edge in Ag₂BaSnSe₄"}, "standard_errors": {}, "definitions": {"valence_offset_eV": "The film's valence edge less the substrate's.", "conduction_offset_eV": "The film's conduction edge less the substrate's.", "work_of_separation_J_per_m2": "The energy to part the interface into two relaxed slabs, with the film still strained.", "shortest_distance_across_A": "The shortest distance between an atom of the substrate and one of the film.", "interface_dipole_eV": "How far joining raises the film's levels against the substrate's, from where a common vacuum level puts them."}, "search": ["the learned potential PET-MAD, with D3's dispersion, relaxed 32 placings, and has a work of separation of 0.80 J/m² for this one", "Ag₂BaGeS₄ ends, before relaxing and in one cell of its face, in S₂, Ag₂BaGe at 1.3 Å, S₂ at 2.6 Å", "Ag₂BaSnSe₄ ends, before relaxing and in one cell of its face, in Se₂, Ag₂BaSn at 1.5 Å, Se₂ at 3.0 Å", "Ag₂BaSnSe₄ is chiral, and the search may have laid it in either hand"], "other_endings": [], "bonding": "shortest distance across 2.84 Å (Ag–S, the film's atom first); contacts within 1.17 times their covalent radii and 0.7 Å of both atoms' shortest: Ag–S 3.7 per nm² at 2.84 Å, Se–Ag 3.7 per nm² at 2.86 Å, Se–Ba 3.7 per nm² at 3.34 Å, Ba–S 3.7 per nm² at 3.37 Å", "structure": {"cell_A": [[6.813, 0.0, 0.0], [0.0, 8.001, 0.0], [0.0, 0.0, 60.48]], "symbols": "S S Ag Ag Ba Ge S S S S Ag Ag Ba Ge S S S S Ag Ag Ba Ge S S S S Ag Ag Ba Ge S S S S Ag Ag Ba Ge S S S S Ag Ag Ba Ge S S S S Ag Ag Ba Ge S S Se Se Ag Ag Ba Sn Se Se Se Se Ag Ag Ba Sn Se Se Se Se Ag Ag Ba Sn Se Se Se Se Ag Ag Ba Sn Se Se Se Se Ag Ag Ba Sn Se Se Se Se Ag Ag Ba Sn Se Se", "substrate_atoms": 56, "positions_from_the_learned_potential_A": [[5.57, 5.39, 6.8], [1.23, 2.61, 6.79], [3.25, 2.58, 8.19], [3.55, 5.42, 8.19], [0.0, 8.0, 8.23], [6.81, 4.0, 7.98], [5.45, 2.77, 9.32], [1.36, 5.23, 9.32], [2.09, 1.25, 10.3], [4.72, 6.75, 10.29], [0.04, 6.13, 11.52], [6.77, 1.87, 11.52], [3.41, 4.0, 11.61], [3.41, 0.0, 11.57], [2.11, 6.75, 12.87], [4.7, 1.25, 12.87], [5.52, 5.25, 13.68], [1.29, 2.75, 13.68], [3.41, 2.0, 14.98], [3.41, 6.0, 14.98], [0.0, 0.0, 14.98], [0.0, 4.0, 14.98], [5.52, 2.75, 16.27], [1.29, 5.25, 16.27], [2.11, 1.25, 17.09], [4.7, 6.75, 17.09], [0.0, 6.0, 18.38], [0.0, 2.0, 18.38], [3.41, 4.0, 18.38], [3.41, 0.0, 18.38], [2.11, 6.75, 19.68], [4.7, 1.25, 19.68], [5.52, 5.25, 20.5], [1.29, 2.75, 20.5], [3.41, 2.0, 21.79], [3.41, 6.0, 21.79], [0.0, 0.0, 21.79], [0.0, 4.0, 21.79], [5.52, 2.75, 23.08], [1.29, 5.25, 23.08], [2.11, 1.25, 23.9], [4.7, 6.75, 23.9], [0.0, 6.08, 25.2], [6.81, 1.91, 25.2], [3.41, 4.0, 25.16], [3.41, 8.0, 25.2], [2.12, 6.74, 26.49], [4.7, 1.26, 26.49], [5.53, 5.23, 27.34], [1.28, 2.77, 27.34], [3.45, 2.49, 28.56], [3.35, 5.51, 28.55], [6.81, 0.0, 28.56], [6.81, 4.0, 28.69], [5.5, 2.74, 29.96], [1.31, 5.27, 29.96], [1.34, 5.59, 53.68], [5.46, 2.42, 53.69], [3.55, 2.54, 52.06], [3.25, 5.46, 52.07], [6.8, 8.0, 51.91], [6.81, 4.0, 52.25], [5.33, 5.35, 50.64], [1.47, 2.63, 50.64], [4.81, 1.44, 49.63], [1.98, 6.55, 49.63], [6.8, 6.53, 48.11], [6.81, 1.47, 48.11], [3.39, 4.0, 48.1], [3.4, 8.0, 48.11], [1.99, 1.42, 46.56], [4.8, 6.56, 46.57], [1.4, 5.44, 45.7], [5.4, 2.56, 45.7], [3.4, 2.52, 44.15], [3.4, 5.47, 44.16], [6.8, 8.0, 44.15], [6.81, 3.99, 44.16], [5.4, 5.42, 42.61], [1.4, 2.56, 42.61], [4.81, 1.44, 41.74], [1.99, 6.56, 41.74], [6.8, 6.53, 40.2], [6.81, 1.47, 40.2], [3.39, 4.0, 40.19], [3.4, 8.0, 40.2], [1.99, 1.42, 38.65], [4.8, 6.56, 38.65], [1.4, 5.44, 37.79], [5.4, 2.56, 37.79], [3.39, 2.52, 36.25], [3.41, 5.47, 36.25], [6.8, 8.0, 36.25], [6.8, 4.0, 36.24], [5.4, 5.43, 34.69], [1.4, 2.57, 34.69], [4.84, 1.45, 33.87], [1.96, 6.55, 33.87], [0.05, 6.47, 32.21], [6.76, 1.53, 32.22], [3.4, 4.0, 32.26], [3.4, 8.0, 32.4], [2.04, 1.4, 30.79], [4.76, 6.6, 30.79]], "relaxed_positions_A": [[5.57, 5.39, 6.8], [1.23, 2.61, 6.79], [3.25, 2.58, 8.19], [3.55, 5.42, 8.19], [0.0, 8.0, 8.23], [6.81, 4.0, 7.98], [5.45, 2.77, 9.32], [1.36, 5.23, 9.32], [2.09, 1.25, 10.3], [4.72, 6.75, 10.29], [0.04, 6.13, 11.52], [6.77, 1.87, 11.52], [3.41, 4.0, 11.61], [3.41, 0.0, 11.57], [2.11, 6.75, 12.87], [4.7, 1.25, 12.87], [5.52, 5.25, 13.68], [1.29, 2.75, 13.68], [3.41, 2.0, 14.98], [3.41, 6.0, 14.98], [0.0, 0.0, 14.98], [0.0, 4.0, 14.98], [5.52, 2.75, 16.27], [1.29, 5.25, 16.27], [2.11, 1.25, 17.09], [4.7, 6.75, 17.09], [0.0, 6.0, 18.38], [0.0, 2.0, 18.38], [3.41, 4.0, 18.38], [3.41, 0.0, 18.38], [2.11, 6.75, 19.68], [4.7, 1.25, 19.68], [5.52, 5.25, 20.5], [1.29, 2.75, 20.5], [3.41, 2.0, 21.79], [3.41, 6.0, 21.79], [0.0, 0.0, 21.79], [0.0, 4.0, 21.79], [5.52, 2.75, 23.08], [1.29, 5.25, 23.08], [2.11, 1.25, 23.9], [4.7, 6.75, 23.9], [0.0, 6.11, 25.2], [6.81, 1.88, 25.2], [3.41, 4.0, 25.16], [3.41, 8.0, 25.21], [2.11, 6.74, 26.49], [4.7, 1.26, 26.49], [5.54, 5.24, 27.34], [1.27, 2.76, 27.34], [3.44, 2.48, 28.55], [3.36, 5.52, 28.55], [6.81, -0.0, 28.57], [6.81, 4.0, 28.69], [5.49, 2.74, 29.95], [1.32, 5.26, 29.95], [1.34, 5.59, 53.7], [5.46, 2.42, 53.71], [3.55, 2.54, 52.08], [3.26, 5.46, 52.09], [6.8, 8.0, 51.93], [6.81, 4.0, 52.27], [5.33, 5.35, 50.66], [1.47, 2.63, 50.66], [4.81, 1.44, 49.65], [1.99, 6.55, 49.65], [6.81, 6.53, 48.13], [6.81, 1.47, 48.13], [3.4, 4.0, 48.12], [3.4, 8.0, 48.13], [1.99, 1.42, 46.58], [4.81, 6.56, 46.59], [1.4, 5.44, 45.72], [5.4, 2.56, 45.72], [3.4, 2.52, 44.17], [3.4, 5.47, 44.18], [6.8, 8.0, 44.17], [6.81, 3.99, 44.18], [5.4, 5.42, 42.63], [1.4, 2.56, 42.63], [4.81, 1.44, 41.76], [1.99, 6.56, 41.76], [6.81, 6.53, 40.22], [6.81, 1.47, 40.22], [3.4, 4.0, 40.21], [3.4, 8.0, 40.22], [1.99, 1.42, 38.67], [4.81, 6.56, 38.67], [1.4, 5.44, 37.81], [5.4, 2.56, 37.81], [3.39, 2.52, 36.27], [3.41, 5.47, 36.26], [6.8, 8.0, 36.26], [6.81, 4.0, 36.27], [5.4, 5.42, 34.71], [1.4, 2.58, 34.72], [4.86, 1.45, 33.87], [1.94, 6.55, 33.87], [0.06, 6.47, 32.19], [6.75, 1.53, 32.19], [3.4, 4.0, 32.28], [3.4, 8.0, 32.42], [2.05, 1.4, 30.8], [4.75, 6.6, 30.8]], "largest_force_eV_per_A": 0.026}, "run_times": ["structure search with the learned potential PET-MAD and D3 (104 atoms): 161 s on 16 vCPUs (AMD EPYC).", "r²SCAN+rVV10 potentials and edges of a bulk crystal in our DFT code, 2 runs (8 atoms): 5 to 8 s each on 16 vCPUs (AMD EPYC).", "HSE06 band edges of a bulk crystal in our DFT code, 2 runs (8 atoms): 12 to 16 s each on 16 vCPUs (AMD EPYC).", "r²SCAN+rVV10 relaxation of a slab in our DFT code, 3 runs (48 to 104 atoms): 29 to 250 s each on 16 vCPUs (AMD EPYC, Intel Xeon).", "r²SCAN+rVV10 single point of a slab in our DFT code, 3 runs (48 to 104 atoms): 107 to 204 s each on 16 vCPUs (Intel Xeon)."]}